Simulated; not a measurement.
{"series": "Wet etching by water, helped by HF, with 3 further water molecules: SiF–NHSiH₃, with F or NHSiH₃ on the centre", "what_changes": "the number of NHSiH₃ groups on the centre", "about": "These values are gathered from the members' own records, and the series may have further members that aren't given here. A pair of members is compared in the methods that have both. The methods disagree on it if two put it in opposite orders, each by more than any stated margin, and it's otherwise too close to tell if one is within that margin. Signs are counted likewise. A percentage is null where the mean size is within the margin. Agreement between methods doesn't show that they're right.", "quantities": [{"quantity": "the free-energy barrier at 25 °C, in kJ/mol, as the largest rise from the separate reactants, their complex or an intermediate", "methods_and_checks": ["Each cluster is a free molecule, whose name gives the bond that breaks after a dash, or as atoms 1 and 2 of its SMILES, and one step's rate isn't a film's etch rate. The functionals' values are def2-TZVPD single points by PySCF 2.15.1, in SMD water unless another continuum is named, on B3LYP-D4's structures, which a learned potential proposed, and with B3LYP-D4's vibrations. Any CCSD(T) is Psi4 1.11's DLPNO, with MP2's correction to the basis limit and ωB97M-V's solvation. The separate reactants are the cluster alone, and the etchant with its waters, each at 1 mol/L but for water, which is pure. Every method's barrier is along the path whose top is the lowest found by ωB97M-V, though it may start from a minimum beside that path, and every method's highest free energy is on that same path, which needn't be the lowest by the other methods. These calculations missed their check against measurements. ωB97M-V's barriers are 13 kJ/mol (17%) off on average for molecules in water, and order 49 of 53 clearly different pairs rightly, but its differences are about as far off as the measured ones are large. Against films' etch rates it's 27 kJ/mol (30%) off for Si, Ge and their compounds, and 44 (54%) too low for metals' oxides. It orders only 24 of 35 clear pairs of films rightly, and wrongly makes nitride faster than silica in dilute HF, and Ge slower than Si in H₂O₂.", "Water's own path also runs in such a bath, so a barrier above water's doesn't mean that this etchant slows the step."], "members": [{"member": "SiF₃–NHSiH₃", "note": "Associative. Its record lists a doubt.", "PBE0-D3(BJ)": 30.1, "r²SCAN-D4": 26.9, "LC-ωPBE-D3(BJ)": 30.8, "CCSD(T)": 39.0, "ωB97M-V in C-PCM": 36.1}, {"member": "Si(NHSiH₃)₂F–NHSiH₃", "note": "Associative. Its record lists a doubt.", "ωB97M-V": 58.5, "PBE0-D3(BJ)": 56.9, "r²SCAN-D4": 48.6, "LC-ωPBE-D3(BJ)": 58.2, "ωB97M-V in C-PCM": 68.9}]}, {"quantity": "the path's highest free energy above the separate reactants at 25 °C, in kJ/mol", "methods_and_checks": ["Each cluster is a free molecule, whose name gives the bond that breaks after a dash, or as atoms 1 and 2 of its SMILES, and one step's rate isn't a film's etch rate. The functionals' values are def2-TZVPD single points by PySCF 2.15.1, in SMD water unless another continuum is named, on B3LYP-D4's structures, which a learned potential proposed, and with B3LYP-D4's vibrations. Any CCSD(T) is Psi4 1.11's DLPNO, with MP2's correction to the basis limit and ωB97M-V's solvation. The separate reactants are the cluster alone, and the etchant with its waters, each at 1 mol/L but for water, which is pure. Every method's barrier is along the path whose top is the lowest found by ωB97M-V, though it may start from a minimum beside that path, and every method's highest free energy is on that same path, which needn't be the lowest by the other methods. These calculations missed their check against measurements. ωB97M-V's barriers are 13 kJ/mol (17%) off on average for molecules in water, and order 49 of 53 clearly different pairs rightly, but its differences are about as far off as the measured ones are large. Against films' etch rates it's 27 kJ/mol (30%) off for Si, Ge and their compounds, and 44 (54%) too low for metals' oxides. It orders only 24 of 35 clear pairs of films rightly, and wrongly makes nitride faster than silica in dilute HF, and Ge slower than Si in H₂O₂.", "Water's own path also runs in such a bath, so a barrier above water's doesn't mean that this etchant slows the step."], "members": [{"member": "SiF₃–NHSiH₃", "PBE0-D3(BJ)": 30.1, "r²SCAN-D4": 26.9, "LC-ωPBE-D3(BJ)": 30.8, "CCSD(T)": 39.0, "ωB97M-V in C-PCM": 36.1}, {"member": "Si(NHSiH₃)₂F–NHSiH₃", "ωB97M-V": 58.5, "PBE0-D3(BJ)": 56.9, "r²SCAN-D4": 48.6, "LC-ωPBE-D3(BJ)": 58.2, "ωB97M-V in C-PCM": 68.9}]}]}